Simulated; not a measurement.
{"material": "R-3m PtCoO₂(01-12) on P4/nmm BaHfN₂(001)", "family": "metals on semiconductors and insulators", "design": {"substrate": "BaHfN2", "film": "PtCoO2", "fit": 1}, "method": "One abrupt interface between two stoichiometric slabs in vacuum, at 0 K, with the film strained to the substrate. Indices are on the axes of each space group's standard setting. Each crystal was relaxed beforehand in r²SCAN+rVV10 in VASP. The learned potential PET-MAD ranked its faces and endings, and with D3 chose the arrangement, and but for magnetic metals and some other magnets set the film's thinning and inner displacements and each slab's far face, which DFT holds as they are. r²SCAN+rVV10 in our DFT code (PAW, 480 eV, dipole correction) relaxed up to 6 Å on each side of the interface, and the same atoms of each slab alone, for up to three pairs of endings. The values are those of the pair with the highest work of separation less the cost of its two cuts, which is the potential's less what the bare slabs gain in DFT. Band edges are those of the unstrained bulk crystals in HSE06, plus any spin–orbit shift from r²SCAN in VASP, lined up by the atoms' potentials in each slab's middle, and followed to the interface along any field there.", "check_against_measurements": {"summary": "The barriers were compared with published measurements on 249 pairs, whatever face was measured and with a pair's two barriers related by its measured gap, and were 0.45 eV off for electrons and 0.53 for holes (root mean square), with the largest misses on wide gaps. Their differences between two substrates under one metal beat predicting none, though for electrons only narrowly without the gaps of over 5 eV, but those between two metals on one substrate didn't: they were 0.44 eV off against 0.38, though 70% of those measured at 0.2 eV or more had the right sign. The works were compared with those of 62 pairs, mostly from liquid drops on ceramics or glass and then raised by 28% (the median by which the solid metals' calculated surface energies exceed their liquids' measured surface tensions), and were 0.76 J/m² too high on average, most of all on nitrides, SiC and diamond, and their differences were worse than predicting none (1.04 against 0.54 J/m²). The dipole is unchecked. Where two metals' barriers were calculated to differ by 0.65 eV or more, the measured difference was typically a third of that, so a ranking of metals is the calculation's, and may not hold in real contacts. The 25 electron barriers that were calculated at 0.6 eV or less, with 1.5 eV or more for holes, were 0.5 eV too low on average. About a fifth of the library was added after this comparison: most of its magnets, ordered alloys and semimetals, every crystal of over 24 atoms, and those with Pr, Nd or a noble gas. Eleven electron barriers with those metals, seven of them Cr's, were then 0.77 eV off, or 0.43 without Cr on BN, which was 2.2 eV too low. Three more were stopped unfinished.", "properties": {"electron barrier": {"bar": "missed, with an error in a change of substrate of 0.63 eV, against a bar of 0.40 and 1.31 for predicting no change", "least_change_taken_as_resolved": "0.65 eV"}, "hole barrier": {"bar": "missed, with an error in a change of substrate of 0.80 eV, against a bar of 0.40 and 1.71 for predicting no change", "least_change_taken_as_resolved": "0.8 eV"}}, "failed": {"a barrier's change between two metals on one substrate": "an error of 0.44 eV, against a bar of 0.40 and 0.38 for predicting no change", "work of separation": "an error in a change of 1.04 J/m², against a bar of 0.45 and 0.54 for predicting no change"}}, "warnings": ["Nothing tests how far the two crystals would react in time, or whether this interface could be grown. Other faces, endings or oxygen contents can give very different values."], "caution": "Some of these results are doubtful; see the notes after them.", "substrate": {"formula": "BaHfN2", "space_group": "P4/nmm", "lattice_lengths_A": [4.123, 4.123, 8.356], "face": "(001)", "cells_in_the_ending": 1, "outer_planes_before_relaxing": "BaN, Hf at 2.2 Å, N₂ at 2.9 Å", "on_the_relaxed_bare_face": "each element's outermost atom lies at a depth of 0.0 Å for Ba, 0.3 Å for N and 2.2 Å for Hf", "hse06_gap_eV": 2.14, "r2scan_rvv10_gap_without_spin_orbit_coupling_eV": 1.6, "spin_orbit_coupling_included": true, "bare_ionisation_energy_eV": 2.51, "bare_electron_affinity_eV": 0.37}, "film": {"formula": "PtCoO2", "space_group": "R-3m", "lattice_lengths_A": [2.815, 2.815, 17.819], "face": "(01-12)", "cells_in_the_ending": 1, "outer_planes_before_relaxing": "O, PtCo at 0.5 Å, O at 1.1 Å, O at 2.4 Å", "on_the_relaxed_bare_face": "each element's outermost atom lies at a depth of 0.0 Å for O, 0.5 Å for Co and 0.6 Å for Pt", "note": "The lattice lengths are the unstrained crystal's, and the bare levels the strained film's.", "bare_work_function_eV": 5.09}, "fit": "6 cells of PtCoO₂(01-12) on 6 of BaHfN₂(001), with [2-1-10] along [100], in 102.0 Å² and 264 atoms; the film is strained by +0.4% and −2.4% in the plane and +0.9% along its normal", "values": {"electron_barrier_eV": 1.79, "hole_barrier_eV": 0.35, "work_of_separation_J_per_m2": 0.93, "shortest_distance_across_A": 2.74, "interface_dipole_eV": 2.93}, "standard_errors": {"electron_barrier_eV": 0.2, "hole_barrier_eV": 0.2, "interface_dipole_eV": 0.2}, "definitions": {"electron_barrier_eV": "The substrate's conduction edge less the Fermi level.", "hole_barrier_eV": "The Fermi level less the substrate's valence edge.", "work_of_separation_J_per_m2": "The energy to part the interface into two relaxed slabs, with the film still strained.", "shortest_distance_across_A": "The shortest distance between an atom of the substrate and one of the film.", "interface_dipole_eV": "How far joining raises the film's levels against the substrate's, from where a common vacuum level puts them.", "standard_errors": "Rough allowances for tied endings, a field in a slab, charge in r²SCAN's bands or a semimetal's gap on the k-mesh. They aren't statistical, and leave out the method's own error."}, "search": ["the learned potential PET-MAD, with D3's dispersion, relaxed 32 placings, and has a work of separation of 1.11 J/m² for this one", "BaHfN₂ ends, before relaxing and in one cell of its face, in BaN, Hf at 2.2 Å, N₂ at 2.9 Å", "PtCoO₂ ends, before relaxing and in one cell of its face, in O, PtCo at 0.5 Å, O at 1.1 Å, O at 2.4 Å"], "other_endings": [], "bonding": "shortest distance across 2.74 Å (O–Ba, the film's atom first); contacts within 1.17 times their covalent radii and 0.7 Å of both atoms' shortest: O–Ba 5.9 per nm² at 2.74–3.17 Å, Co–Ba 4.9 per nm² at 3.21–3.96 Å, Pt–Ba 4.9 per nm² at 3.23–3.76 Å", "structure": {"cell_A": [[8.246, 0.0, 0.0], [0.0, 12.368, 0.0], [0.0, 0.0, 50.4]], "symbols": "Ba N Hf N N Hf N Ba Ba N Hf N N Hf N Ba Ba N Hf N N Hf N Ba Ba N Hf N N Hf N Ba Ba N Hf N N Hf N Ba Ba N Hf N N Hf N Ba Ba N Hf N N Hf N Ba Ba N Hf N N Hf N Ba Ba N Hf N N Hf N Ba Ba N Hf N N Hf N Ba Ba N Hf N N Hf N Ba Ba N Hf N N Hf N Ba Ba N Hf N N Hf N Ba Ba N Hf N N Hf N Ba Ba N Hf N N Hf N Ba Ba N Hf N N Hf N Ba Ba N Hf N N Hf N Ba Ba N Hf N N Hf N Ba O Co Pt O O Co Pt O O Co Pt O O Co Pt O O Co Pt O O Co Pt O O Co Pt O O Co Pt O O Co Pt O O Co Pt O O Co Pt O O Co Pt O O Co Pt O O Co Pt O O Co Pt O O Co Pt O O Co Pt O O Co Pt O O Co Pt O O Co Pt O O Co Pt O O Co Pt O O Co Pt O O Co Pt O O Co Pt O O Co Pt O O Co Pt O O Co Pt O O Co Pt O O Co Pt O", "substrate_atoms": 144, "positions_from_the_learned_potential_A": [[0.0, 2.06, 7.24], [2.05, 12.36, 7.59], [2.06, 12.37, 9.55], [0.0, 12.37, 10.27], [2.06, 2.06, 10.28], [0.0, 2.06, 10.99], [0.0, 2.06, 12.96], [2.06, 0.0, 13.18], [0.0, 2.06, 15.71], [2.06, 0.0, 15.93], [2.06, 0.0, 17.91], [0.0, 0.0, 18.63], [2.06, 2.06, 18.63], [0.0, 2.06, 19.34], [0.0, 2.06, 21.32], [2.06, 0.0, 21.54], [0.0, 2.06, 24.07], [2.06, 0.0, 24.29], [2.07, 0.0, 26.29], [0.0, 0.01, 26.97], [2.07, 2.06, 26.96], [0.0, 2.08, 27.7], [0.0, 2.2, 29.63], [1.99, 12.35, 30.23], [0.0, 6.18, 7.24], [2.05, 4.12, 7.59], [2.06, 4.12, 9.55], [0.0, 4.12, 10.27], [2.06, 6.18, 10.28], [0.0, 6.18, 10.99], [0.0, 6.18, 12.96], [2.06, 4.12, 13.18], [0.0, 6.18, 15.71], [2.06, 4.12, 15.93], [2.06, 4.12, 17.91], [0.0, 4.12, 18.63], [2.06, 6.18, 18.63], [0.0, 6.18, 19.34], [0.0, 6.18, 21.32], [2.06, 4.12, 21.54], [0.0, 6.18, 24.07], [2.06, 4.12, 24.29], [2.07, 4.11, 26.26], [0.0, 4.11, 26.89], [2.07, 6.18, 26.92], [0.0, 6.16, 27.65], [8.24, 6.11, 29.57], [2.02, 4.14, 30.21], [0.0, 10.3, 7.24], [2.05, 8.24, 7.59], [2.06, 8.24, 9.55], [0.0, 8.24, 10.27], [2.06, 10.3, 10.28], [0.0, 10.31, 10.99], [0.0, 10.31, 12.96], [2.06, 8.25, 13.18], [0.0, 10.31, 15.71], [2.06, 8.25, 15.93], [2.06, 8.25, 17.91], [0.0, 8.25, 18.63], [2.06, 10.31, 18.63], [0.0, 10.31, 19.34], [0.0, 10.31, 21.32], [2.06, 8.25, 21.54], [0.0, 10.31, 24.07], [2.06, 8.25, 24.29], [2.06, 8.26, 26.28], [0.0, 8.26, 26.96], [2.07, 10.32, 26.97], [8.24, 10.32, 27.73], [0.01, 10.34, 29.67], [2.13, 8.11, 30.07], [4.13, 2.06, 7.24], [6.18, 12.36, 7.59], [6.18, 12.37, 9.55], [4.12, 12.37, 10.27], [6.19, 2.06, 10.28], [4.12, 2.06, 10.99], [4.12, 2.06, 12.96], [6.18, 0.0, 13.18], [4.12, 2.06, 15.71], [6.18, 0.0, 15.93], [6.18, 0.0, 17.91], [4.12, 0.0, 18.63], [6.18, 2.06, 18.63], [4.12, 2.06, 19.34], [4.12, 2.06, 21.32], [6.18, 0.0, 21.54], [4.12, 2.06, 24.07], [6.18, 0.0, 24.29], [6.18, 0.0, 26.29], [4.13, 0.01, 26.99], [6.18, 2.06, 26.96], [4.12, 2.09, 27.73], [4.13, 2.22, 29.65], [6.17, 0.05, 30.29], [4.13, 6.18, 7.24], [6.18, 4.12, 7.59], [6.18, 4.12, 9.55], [4.12, 4.12, 10.27], [6.19, 6.18, 10.28], [4.12, 6.18, 10.99], [4.12, 6.18, 12.96], [6.18, 4.12, 13.18], [4.12, 6.18, 15.71], [6.18, 4.12, 15.93], [6.18, 4.12, 17.91], [4.12, 4.12, 18.63], [6.18, 6.18, 18.63], [4.12, 6.18, 19.34], [4.12, 6.18, 21.32], [6.18, 4.12, 21.54], [4.12, 6.18, 24.07], [6.18, 4.12, 24.29], [6.18, 4.11, 26.26], [4.13, 4.11, 26.9], [6.19, 6.18, 26.9], [4.14, 6.17, 27.65], [4.15, 6.16, 29.58], [6.17, 4.16, 30.24], [4.13, 10.3, 7.24], [6.18, 8.24, 7.59], [6.18, 8.24, 9.55], [4.12, 8.24, 10.27], [6.19, 10.3, 10.28], [4.12, 10.31, 10.99], [4.12, 10.31, 12.96], [6.18, 8.25, 13.18], [4.12, 10.31, 15.71], [6.18, 8.25, 15.93], [6.18, 8.25, 17.91], [4.12, 8.25, 18.63], [6.18, 10.31, 18.63], [4.12, 10.31, 19.34], [4.12, 10.31, 21.32], [6.18, 8.25, 21.54], [4.12, 10.31, 24.07], [6.18, 8.25, 24.29], [6.19, 8.26, 26.28], [4.13, 8.26, 26.95], [6.19, 10.32, 26.96], [4.13, 10.31, 27.74], [4.1, 10.28, 29.68], [6.24, 8.06, 30.17], [2.43, 0.08, 43.16], [1.06, 11.36, 42.63], [2.43, 1.96, 42.59], [2.43, 10.11, 42.16], [1.06, 11.76, 40.83], [2.43, 10.59, 40.31], [1.06, 1.32, 40.26], [1.06, 9.44, 39.76], [2.43, 11.1, 38.48], [1.06, 9.94, 37.94], [2.43, 0.66, 37.94], [2.43, 8.78, 37.41], [1.06, 10.44, 36.13], [2.43, 9.27, 35.58], [1.06, 0.01, 35.63], [1.06, 1.93, 35.04], [2.43, 9.74, 33.73], [1.04, 2.31, 33.21], [2.44, 11.69, 33.3], [2.42, 1.21, 32.68], [2.43, 6.26, 43.16], [1.06, 5.17, 42.63], [2.43, 8.14, 42.59], [2.43, 3.92, 42.16], [1.06, 5.57, 40.83], [2.43, 4.41, 40.31], [1.06, 7.5, 40.26], [1.06, 3.25, 39.76], [2.43, 4.92, 38.48], [1.06, 3.75, 37.94], [2.43, 6.85, 37.94], [2.43, 2.59, 37.39], [1.06, 4.25, 36.11], [2.44, 3.09, 35.54], [1.06, 6.18, 35.61], [1.06, 8.1, 35.07], [2.43, 3.57, 33.65], [1.04, 8.54, 33.26], [2.43, 5.55, 33.21], [2.43, 7.46, 32.65], [5.18, 0.08, 43.16], [3.81, 11.36, 42.63], [5.18, 1.96, 42.59], [5.18, 10.11, 42.16], [3.81, 11.76, 40.83], [5.18, 10.59, 40.31], [3.81, 1.32, 40.26], [3.81, 9.44, 39.76], [5.18, 11.1, 38.48], [3.81, 9.94, 37.94], [5.18, 0.66, 37.94], [5.18, 8.78, 37.41], [3.81, 10.44, 36.13], [5.18, 9.27, 35.59], [3.8, 0.01, 35.63], [3.81, 1.93, 35.02], [5.18, 9.75, 33.75], [3.82, 2.31, 33.19], [5.19, 11.69, 33.31], [5.21, 1.2, 32.69], [5.18, 6.26, 43.16], [3.81, 5.17, 42.63], [5.18, 8.14, 42.59], [5.18, 3.92, 42.16], [3.81, 5.57, 40.83], [5.18, 4.41, 40.31], [3.81, 7.5, 40.26], [3.81, 3.25, 39.76], [5.18, 4.92, 38.48], [3.81, 3.75, 37.94], [5.18, 6.85, 37.94], [5.18, 2.59, 37.39], [3.81, 4.25, 36.11], [5.18, 3.09, 35.55], [3.8, 6.18, 35.61], [3.81, 8.1, 35.06], [5.18, 3.57, 33.66], [3.82, 8.54, 33.25], [5.19, 5.55, 33.23], [5.2, 7.46, 32.68], [7.93, 0.08, 43.16], [6.56, 11.36, 42.63], [7.93, 1.96, 42.59], [7.93, 10.11, 42.16], [6.56, 11.76, 40.83], [7.93, 10.59, 40.31], [6.56, 1.32, 40.26], [6.56, 9.44, 39.76], [7.93, 11.1, 38.48], [6.56, 9.94, 37.94], [7.93, 0.66, 37.94], [7.93, 8.78, 37.42], [6.56, 10.43, 36.13], [7.93, 9.27, 35.59], [6.56, 0.0, 35.63], [6.56, 1.93, 35.06], [7.94, 9.75, 33.76], [6.57, 2.31, 33.24], [7.94, 11.68, 33.28], [7.92, 1.19, 32.7], [7.93, 6.26, 43.16], [6.56, 5.17, 42.63], [7.93, 8.14, 42.59], [7.93, 3.92, 42.16], [6.56, 5.57, 40.83], [7.93, 4.41, 40.31], [6.56, 7.5, 40.26], [6.56, 3.25, 39.76], [7.93, 4.92, 38.48], [6.56, 3.75, 37.94], [7.93, 6.85, 37.94], [7.93, 2.59, 37.4], [6.56, 4.24, 36.11], [7.93, 3.09, 35.56], [6.56, 6.17, 35.62], [6.56, 8.1, 35.1], [7.93, 3.58, 33.67], [6.56, 8.54, 33.3], [7.92, 5.55, 33.19], [7.91, 7.46, 32.66]], "relaxed_positions_A": [[0.0, 2.06, 7.24], [2.05, 12.36, 7.59], [2.06, 12.37, 9.55], [0.0, 12.37, 10.27], [2.06, 2.06, 10.28], [0.0, 2.06, 10.99], [0.0, 2.06, 12.96], [2.06, 0.0, 13.18], [0.0, 2.06, 15.71], [2.06, 0.0, 15.93], [2.06, 0.0, 17.91], [0.0, 0.0, 18.63], [2.06, 2.06, 18.63], [0.0, 2.06, 19.34], [0.0, 2.06, 21.32], [2.06, 0.0, 21.54], [0.0, 2.06, 24.07], [2.06, 0.0, 24.29], [2.07, 0.0, 26.29], [0.0, 0.01, 26.97], [2.07, 2.06, 26.97], [0.01, 2.09, 27.7], [0.02, 2.17, 29.66], [2.04, 12.41, 30.16], [0.0, 6.18, 7.24], [2.05, 4.12, 7.59], [2.06, 4.12, 9.55], [0.0, 4.12, 10.27], [2.06, 6.18, 10.28], [0.0, 6.18, 10.99], [0.0, 6.18, 12.96], [2.06, 4.12, 13.18], [0.0, 6.18, 15.71], [2.06, 4.12, 15.93], [2.06, 4.12, 17.91], [0.0, 4.12, 18.63], [2.06, 6.18, 18.63], [0.0, 6.18, 19.34], [0.0, 6.18, 21.32], [2.06, 4.12, 21.54], [0.0, 6.18, 24.07], [2.06, 4.12, 24.29], [2.06, 4.12, 26.27], [0.0, 4.12, 26.9], [2.06, 6.19, 26.93], [-0.0, 6.17, 27.64], [8.23, 6.13, 29.58], [2.05, 4.2, 30.14], [0.0, 10.3, 7.24], [2.05, 8.24, 7.59], [2.06, 8.24, 9.55], [0.0, 8.24, 10.27], [2.06, 10.3, 10.28], [0.0, 10.31, 10.99], [0.0, 10.31, 12.96], [2.06, 8.25, 13.18], [0.0, 10.31, 15.71], [2.06, 8.25, 15.93], [2.06, 8.25, 17.91], [0.0, 8.25, 18.63], [2.06, 10.31, 18.63], [0.0, 10.31, 19.34], [0.0, 10.31, 21.32], [2.06, 8.25, 21.54], [0.0, 10.31, 24.07], [2.06, 8.25, 24.29], [2.06, 8.26, 26.27], [0.0, 8.26, 26.96], [2.06, 10.31, 26.97], [8.24, 10.32, 27.72], [0.0, 10.31, 29.67], [2.08, 8.15, 30.03], [4.13, 2.06, 7.24], [6.18, 12.36, 7.59], [6.18, 12.37, 9.55], [4.12, 12.37, 10.27], [6.19, 2.06, 10.28], [4.12, 2.06, 10.99], [4.12, 2.06, 12.96], [6.18, 0.0, 13.18], [4.12, 2.06, 15.71], [6.18, 0.0, 15.93], [6.18, 0.0, 17.91], [4.12, 0.0, 18.63], [6.18, 2.06, 18.63], [4.12, 2.06, 19.34], [4.12, 2.06, 21.32], [6.18, 0.0, 21.54], [4.12, 2.06, 24.07], [6.18, 0.0, 24.29], [6.18, 0.01, 26.29], [4.12, 0.01, 27.0], [6.18, 2.06, 26.98], [4.12, 2.09, 27.73], [4.11, 2.19, 29.69], [6.23, 0.08, 30.23], [4.13, 6.18, 7.24], [6.18, 4.12, 7.59], [6.18, 4.12, 9.55], [4.12, 4.12, 10.27], [6.19, 6.18, 10.28], [4.12, 6.18, 10.99], [4.12, 6.18, 12.96], [6.18, 4.12, 13.18], [4.12, 6.18, 15.71], [6.18, 4.12, 15.93], [6.18, 4.12, 17.91], [4.12, 4.12, 18.63], [6.18, 6.18, 18.63], [4.12, 6.18, 19.34], [4.12, 6.18, 21.32], [6.18, 4.12, 21.54], [4.12, 6.18, 24.07], [6.18, 4.12, 24.29], [6.18, 4.11, 26.27], [4.12, 4.11, 26.92], [6.19, 6.19, 26.91], [4.13, 6.18, 27.63], [4.14, 6.16, 29.58], [6.17, 4.2, 30.15], [4.13, 10.3, 7.24], [6.18, 8.24, 7.59], [6.18, 8.24, 9.55], [4.12, 8.24, 10.27], [6.19, 10.3, 10.28], [4.12, 10.31, 10.99], [4.12, 10.31, 12.96], [6.18, 8.25, 13.18], [4.12, 10.31, 15.71], [6.18, 8.25, 15.93], [6.18, 8.25, 17.91], [4.12, 8.25, 18.63], [6.18, 10.31, 18.63], [4.12, 10.31, 19.34], [4.12, 10.31, 21.32], [6.18, 8.25, 21.54], [4.12, 10.31, 24.07], [6.18, 8.25, 24.29], [6.19, 8.26, 26.27], [4.12, 8.26, 26.95], [6.18, 10.32, 26.96], [4.13, 10.31, 27.73], [4.12, 10.23, 29.68], [6.2, 8.12, 30.09], [2.43, 0.07, 43.15], [1.06, 11.34, 42.62], [2.43, 1.95, 42.58], [2.43, 10.1, 42.15], [1.06, 11.74, 40.82], [2.43, 10.58, 40.3], [1.06, 1.31, 40.25], [1.06, 9.43, 39.75], [2.43, 11.09, 38.47], [1.06, 9.93, 37.93], [2.43, 0.65, 37.93], [2.43, 8.76, 37.4], [1.06, 10.43, 36.11], [2.43, 9.26, 35.57], [1.06, -0.01, 35.59], [1.06, 1.91, 35.02], [2.43, 9.73, 33.74], [1.04, 2.3, 33.18], [2.43, 11.68, 33.28], [2.42, 1.2, 32.64], [2.43, 6.25, 43.15], [1.06, 5.16, 42.62], [2.43, 8.13, 42.58], [2.43, 3.91, 42.15], [1.06, 5.56, 40.82], [2.43, 4.4, 40.3], [1.06, 7.49, 40.25], [1.06, 3.24, 39.75], [2.43, 4.9, 38.47], [1.06, 3.74, 37.93], [2.43, 6.83, 37.93], [2.43, 2.57, 37.38], [1.06, 4.24, 36.1], [2.43, 3.07, 35.52], [1.06, 6.16, 35.58], [1.06, 8.08, 35.06], [2.43, 3.55, 33.66], [1.04, 8.53, 33.24], [2.43, 5.53, 33.21], [2.43, 7.45, 32.65], [5.18, 0.07, 43.15], [3.81, 11.34, 42.62], [5.18, 1.95, 42.58], [5.18, 10.1, 42.15], [3.81, 11.74, 40.82], [5.18, 10.58, 40.3], [3.81, 1.31, 40.25], [3.81, 9.43, 39.75], [5.18, 11.09, 38.47], [3.81, 9.93, 37.93], [5.18, 0.65, 37.93], [5.18, 8.76, 37.41], [3.81, 10.43, 36.11], [5.18, 9.25, 35.57], [3.81, -0.0, 35.59], [3.81, 1.91, 34.99], [5.18, 9.73, 33.75], [3.81, 2.31, 33.14], [5.18, 11.68, 33.28], [5.21, 1.19, 32.66], [5.18, 6.25, 43.15], [3.81, 5.16, 42.62], [5.18, 8.13, 42.58], [5.18, 3.91, 42.15], [3.81, 5.56, 40.82], [5.18, 4.4, 40.3], [3.81, 7.49, 40.25], [3.81, 3.24, 39.75], [5.18, 4.9, 38.47], [3.81, 3.74, 37.93], [5.18, 6.83, 37.93], [5.18, 2.58, 37.38], [3.8, 4.24, 36.09], [5.18, 3.08, 35.53], [3.81, 6.17, 35.58], [3.8, 8.09, 35.05], [5.18, 3.55, 33.67], [3.81, 8.54, 33.22], [5.18, 5.54, 33.21], [5.19, 7.45, 32.65], [7.93, 0.07, 43.15], [6.55, 11.34, 42.62], [7.93, 1.95, 42.58], [7.93, 10.1, 42.15], [6.56, 11.74, 40.82], [7.93, 10.58, 40.3], [6.55, 1.31, 40.25], [6.56, 9.43, 39.75], [7.93, 11.09, 38.47], [6.56, 9.93, 37.93], [7.93, 0.65, 37.93], [7.93, 8.76, 37.41], [6.55, 10.43, 36.12], [7.93, 9.25, 35.58], [6.55, -0.01, 35.6], [6.55, 1.91, 35.04], [7.93, 9.73, 33.76], [6.56, 2.3, 33.22], [7.93, 11.67, 33.28], [7.91, 1.19, 32.68], [7.93, 6.25, 43.15], [6.55, 5.16, 42.62], [7.93, 8.13, 42.58], [7.93, 3.91, 42.15], [6.56, 5.56, 40.82], [7.93, 4.4, 40.3], [6.55, 7.49, 40.25], [6.56, 3.24, 39.75], [7.93, 4.9, 38.47], [6.56, 3.74, 37.93], [7.93, 6.83, 37.93], [7.93, 2.58, 37.39], [6.55, 4.23, 36.1], [7.93, 3.08, 35.54], [6.55, 6.16, 35.59], [6.55, 8.08, 35.08], [7.93, 3.56, 33.69], [6.56, 8.53, 33.26], [7.93, 5.54, 33.2], [7.92, 7.46, 32.65]], "largest_force_eV_per_A": 0.03}, "notes_on_the_results": {"known_limit": "Against measurements of liquid metals on crystals with a gap, this method's works of separation did worse than predicting no change. They are those of ideal, clean faces, and can be many times the measured ones, above all on diamond, SiC and nitrides. ", "warnings": ["The Fermi level has reached r²SCAN's own valence band, whose carriers hold it back, so the barriers are less sure. The edges are read just behind the relaxed atoms."]}, "run_times": ["structure search with the learned potential PET-MAD and D3 (264 atoms): 534 s on 16 vCPUs (AMD EPYC).", "r²SCAN+rVV10 potentials and edges of a bulk crystal in our DFT code (8 atoms): 6 s on 16 vCPUs (AMD EPYC).", "HSE06 band edges of a bulk crystal in our DFT code (8 atoms): 8 s on 16 vCPUs (Intel Xeon).", "r²SCAN+rVV10 relaxation of a slab in our DFT code, 3 runs (120 to 264 atoms): 168 to 3,443 s each on 16 vCPUs (AMD EPYC, Intel Xeon).", "r²SCAN+rVV10 single point of a slab in our DFT code (264 atoms): 1,316 s on 60 vCPUs (Intel Xeon).", "r²SCAN+rVV10 single point of a slab in our DFT code, 2 runs (120 to 144 atoms): 70 to 590 s each on 16 vCPUs (Intel Xeon)."]}